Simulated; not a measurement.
{"material": "Fd-3m YIr₂(110) on I-42d ZnSnSb₂(110)", "family": "metals on semiconductors and insulators", "design": {"substrate": "ZnSnSb2", "film": "YIr2", "fit": 1}, "method": "One abrupt interface between two stoichiometric slabs in vacuum, at 0 K, with the film strained to the substrate. Indices are on the axes of each space group's standard setting. Each crystal was relaxed beforehand in r²SCAN+rVV10 in VASP. The learned potential PET-MAD ranked its faces and endings, and with D3 chose the arrangement, and but for magnetic metals and some other magnets set the film's thinning and inner displacements and each slab's far face, which DFT holds as they are. r²SCAN+rVV10 in our DFT code (PAW, 480 eV, dipole correction) relaxed up to 6 Å on each side of the interface, and the same atoms of each slab alone, for up to three pairs of endings. The values are those of the pair with the highest work of separation less the cost of its two cuts, which is the potential's less what the bare slabs gain in DFT. Band edges are those of the unstrained bulk crystals in HSE06, plus any spin–orbit shift from r²SCAN in VASP, lined up by the atoms' potentials in each slab's middle, and followed to the interface along any field there.", "check_against_measurements": {"summary": "The barriers were compared with published measurements on 249 pairs, whatever face was measured and with a pair's two barriers related by its measured gap, and were 0.45 eV off for electrons and 0.53 for holes (root mean square), with the largest misses on wide gaps. Their differences between two substrates under one metal beat predicting none, though for electrons only narrowly without the gaps of over 5 eV, but those between two metals on one substrate didn't: they were 0.44 eV off against 0.38, though 70% of those measured at 0.2 eV or more had the right sign. The works were compared with those of 62 pairs, mostly from liquid drops on ceramics or glass and then raised by 28% (the median by which the solid metals' calculated surface energies exceed their liquids' measured surface tensions), and were 0.76 J/m² too high on average, most of all on nitrides, SiC and diamond, and their differences were worse than predicting none (1.04 against 0.54 J/m²). The dipole is unchecked. Where two metals' barriers were calculated to differ by 0.65 eV or more, the measured difference was typically a third of that, so a ranking of metals is the calculation's, and may not hold in real contacts. The 25 electron barriers that were calculated at 0.6 eV or less, with 1.5 eV or more for holes, were 0.5 eV too low on average. About a fifth of the library was added after this comparison: most of its magnets, ordered alloys and semimetals, every crystal of over 24 atoms, and those with Pr, Nd or a noble gas. Eleven electron barriers with those metals, seven of them Cr's, were then 0.77 eV off, or 0.43 without Cr on BN, which was 2.2 eV too low. Three more were stopped unfinished.", "properties": {"electron barrier": {"bar": "missed, with an error in a change of substrate of 0.63 eV, against a bar of 0.40 and 1.31 for predicting no change", "least_change_taken_as_resolved": "0.65 eV"}, "hole barrier": {"bar": "missed, with an error in a change of substrate of 0.80 eV, against a bar of 0.40 and 1.71 for predicting no change", "least_change_taken_as_resolved": "0.8 eV"}}, "failed": {"a barrier's change between two metals on one substrate": "an error of 0.44 eV, against a bar of 0.40 and 0.38 for predicting no change", "work of separation": "an error in a change of 1.04 J/m², against a bar of 0.45 and 0.54 for predicting no change"}}, "known_limit": "Against measurements of liquid metals on crystals with a gap, this method's works of separation did worse than predicting no change. They are those of ideal, clean faces, and can be many times the measured ones, above all on diamond, SiC and nitrides. Our DFT code often warns that a k-mesh, which is shifted off Γ, lacks the crystal's symmetry. For 107 bulk crystals with that warning, the HSE06 gaps were within 0.1 eV of VASP's. Its effect on the slabs is untested.", "warnings": ["Nothing tests how far the two crystals would react in time, or whether this interface could be grown. Other faces, endings or oxygen contents can give very different values."], "caution": "Some of these results are doubtful; see the notes after them.", "substrate": {"formula": "ZnSnSb2", "space_group": "I-42d", "lattice_lengths_A": [6.287, 6.287, 12.616], "face": "(110)", "cells_in_the_ending": 1, "outer_planes_before_relaxing": "ZnSnSb₂, ZnSnSb₂ at 2.3 Å", "on_the_relaxed_bare_face": "each element's outermost atom lies at a depth of 0.0 Å for Sb, 0.8 Å for Sn and 0.9 Å for Zn", "hse06_gap_eV": 0.36, "r2scan_rvv10_gap_without_spin_orbit_coupling_eV": 0.23, "spin_orbit_coupling_included": true, "bare_ionisation_energy_eV": 4.6, "bare_electron_affinity_eV": 4.24}, "film": {"formula": "YIr2", "space_group": "Fd-3m", "lattice_lengths_A": [7.514, 7.514, 7.514], "face": "(110)", "cells_in_the_ending": 1, "outer_planes_before_relaxing": "Ir₂, Y₂Ir₂ at 1.3 Å, Ir₂ at 2.7 Å", "on_the_relaxed_bare_face": "each element's outermost atom lies at a depth of 0.0 Å for Ir and 1.0 Å for Y", "note": "The lattice lengths are the unstrained crystal's, and the bare levels the strained film's.", "bare_work_function_eV": 4.7}, "fit": "3 cells of YIr₂(110) on 2 of ZnSnSb₂(110), with [1-1-2] along [1-10], in 112.2 Å² and 170 atoms; the film is strained by −3.1% and −3.4% in the plane and +3.1% along its normal", "values": {"electron_barrier_eV": 0.18, "hole_barrier_eV": 0.18, "work_of_separation_J_per_m2": 2.64, "shortest_distance_across_A": 2.52, "interface_dipole_eV": 0.28}, "standard_errors": {"electron_barrier_eV": 0.2, "hole_barrier_eV": 0.2, "interface_dipole_eV": 0.2}, "definitions": {"electron_barrier_eV": "The substrate's conduction edge less the Fermi level.", "hole_barrier_eV": "The Fermi level less the substrate's valence edge.", "work_of_separation_J_per_m2": "The energy to part the interface into two relaxed slabs, with the film still strained.", "shortest_distance_across_A": "The shortest distance between an atom of the substrate and one of the film.", "interface_dipole_eV": "How far joining raises the film's levels against the substrate's, from where a common vacuum level puts them.", "standard_errors": "Rough allowances for tied endings, a field in a slab, charge in r²SCAN's bands or a semimetal's gap on the k-mesh. They aren't statistical, and leave out the method's own error."}, "search": ["the learned potential PET-MAD, with D3's dispersion, relaxed 64 placings of 3 pairs of endings, and has a work of separation of 2.74 J/m² for this one", "ZnSnSb₂ ends, before relaxing and in one cell of its face, in ZnSnSb₂, ZnSnSb₂ at 2.3 Å", "YIr₂ ends, before relaxing and in one cell of its face, in Ir₂, Y₂Ir₂ at 1.3 Å, Ir₂ at 2.7 Å"], "other_endings": ["in the same DFT with YIr₂ ending in Ir, Y₂Ir₂ at 1.3 Å, Ir₂ at 2.7 Å (the cut goes through a plane of Ir₂, and leaves it partly filled, with Ir), which ranks 0.41 J/m² behind: electron barrier 0.22 eV, hole barrier 0.14 eV, dipole −0.11 eV and work of separation 2.11 J/m², with a bare work function of 4.35 eV for YIr₂ and Ir–Zn nearest across (its joined cell's furthest atom, of Sn, moved 0.88 Å)", "in the same DFT with YIr₂ ending in Y₂Ir₂, Ir₂ at 1.3 Å, Y₂Ir₂ at 2.7 Å, which ranks 0.73 J/m² behind: electron barrier 0.19 eV, hole barrier 0.17 eV, dipole −0.55 eV and work of separation 1.89 J/m², with a bare work function of 3.88 eV for YIr₂ and Ir–Zn nearest across (its joined cell's furthest atom, of Sb, moved 0.47 Å; less sure, for charge in r²SCAN's own bands)"], "bonding": "shortest distance across 2.52 Å (Ir–Zn, the film's atom first); contacts within 1.17 times their covalent radii and 0.7 Å of both atoms' shortest: Ir–Zn 6.2 per nm² at 2.52–2.72 Å, Ir–Sn 3.6 per nm² at 2.59–2.65 Å, Ir–Sb 11.6 per nm² at 2.59–2.99 Å, Y–Sb 3.6 per nm² at 2.97–3.29 Å, Y–Sn 1.8 per nm² at 3.11–3.13 Å", "structure": {"cell_A": [[5.122, 7.268, 0.0], [-10.312, 7.268, 0.0], [0.0, 0.0, 48.0]], "symbols": "Sb Zn Sn Sb Sb Zn Sn Sb Sb Zn Sn Sb Sb Zn Sn Sb Sb Zn Sn Sb Sb Zn Sn Sb Sb Zn Sn Sb Sb Zn Sn Sb Sb Zn Sn Sb Sb Zn Sn Sb Sb Zn Sn Sb Sb Zn Sn Sb Sb Zn Sn Sb Sb Zn Sn Sb Sb Zn Sn Sb Sb Zn Sn Sb Sb Zn Sn Sb Sb Zn Sn Sb Sb Zn Sn Sb Sb Zn Sn Sb Y Y Ir Ir Ir Ir Y Y Ir Ir Ir Ir Y Y Ir Ir Ir Ir Y Y Ir Ir Ir Ir Y Y Ir Ir Ir Ir Y Y Ir Ir Ir Ir Y Y Ir Ir Ir Ir Y Y Ir Ir Ir Ir Y Y Ir Ir Ir Ir Y Y Ir Ir Ir Ir Y Y Ir Ir Ir Ir Y Y Ir Ir Ir Ir Y Y Ir Ir Ir Ir Y Y Ir Ir Ir Ir Y Y Ir Ir Ir Ir", "substrate_atoms": 80, "positions_from_the_learned_potential_A": [[-6.65, 10.03, 7.04], [0.83, 7.48, 7.8], [-1.62, 3.93, 7.79], [-1.46, 6.55, 7.0], [2.65, 6.46, 9.39], [-5.11, 14.47, 9.35], [2.55, 3.64, 9.48], [-0.06, 2.57, 9.65], [-1.38, 6.27, 11.58], [-1.3, 3.63, 11.71], [-6.45, 7.27, 11.71], [-6.39, 10.09, 11.83], [0.06, 2.82, 13.82], [2.56, 3.63, 13.94], [0.0, 0.0, 13.94], [2.48, 6.26, 14.06], [-6.53, 9.9, 16.04], [1.26, 7.27, 16.16], [-1.3, 3.63, 16.16], [-1.24, 6.46, 16.28], [2.62, 6.46, 18.26], [0.0, 0.0, 18.38], [2.56, 3.63, 18.38], [-0.08, 2.63, 18.5], [-1.37, 6.26, 20.49], [-1.3, 3.63, 20.61], [-6.45, 7.27, 20.61], [-6.39, 10.09, 20.72], [0.06, 2.84, 22.68], [2.55, 3.63, 22.8], [-0.01, 0.03, 22.84], [2.49, 6.23, 22.97], [-6.53, 9.93, 24.89], [-6.55, 7.3, 25.14], [-1.31, 3.62, 25.0], [-1.29, 6.42, 25.24], [1.81, 7.12, 27.7], [-9.68, 7.06, 27.75], [-6.6, 11.15, 27.42], [0.16, 2.82, 27.29], [1.07, 10.03, 7.04], [-6.89, 7.48, 7.8], [-4.22, 11.2, 7.79], [-9.18, 6.55, 7.0], [-5.07, 6.46, 9.39], [-2.51, 7.2, 9.35], [-5.17, 3.64, 9.48], [-2.65, 9.84, 9.65], [-3.98, 13.54, 11.58], [-3.89, 10.9, 11.71], [1.26, 7.27, 11.71], [-3.8, 2.82, 11.83], [-2.54, 10.09, 13.82], [-0.03, 10.9, 13.94], [-2.6, 7.27, 13.94], [-5.23, 6.26, 14.06], [1.19, 9.9, 16.04], [-6.45, 7.27, 16.16], [-3.89, 10.9, 16.16], [-8.95, 6.46, 16.28], [-5.1, 6.46, 18.26], [-2.6, 7.27, 18.38], [-0.03, 10.9, 18.38], [-2.67, 9.9, 18.5], [-3.97, 13.53, 20.49], [-3.89, 10.9, 20.61], [1.26, 7.27, 20.61], [-3.8, 2.82, 20.72], [-2.45, 10.03, 22.58], [-5.17, 3.72, 22.75], [-2.61, 7.23, 22.85], [-5.28, 6.31, 23.03], [1.22, 9.82, 24.7], [1.21, 7.24, 25.03], [-3.92, 10.91, 24.76], [-9.04, 6.45, 25.22], [-5.92, 6.47, 27.67], [-2.19, 6.46, 27.73], [0.22, 10.34, 27.23], [-2.87, 10.27, 27.27], [-6.5, 11.4, 41.0], [-3.92, 9.29, 40.99], [-7.78, 6.72, 40.94], [-5.23, 13.97, 40.92], [-3.92, 12.13, 39.76], [-1.33, 1.29, 39.76], [-9.06, 7.63, 38.28], [3.81, 5.79, 38.28], [-5.22, 10.36, 38.36], [-2.64, 10.34, 38.34], [-1.32, 1.27, 36.98], [-3.93, 12.15, 36.98], [-6.5, 11.26, 35.61], [-3.92, 9.43, 35.61], [-7.77, 6.71, 35.61], [-5.22, 13.98, 35.61], [-3.93, 12.16, 34.24], [-1.32, 1.26, 34.24], [-9.06, 7.62, 32.88], [3.81, 5.83, 32.97], [-5.19, 10.33, 32.85], [-2.62, 10.3, 32.79], [-1.31, 1.29, 31.52], [-3.85, 12.23, 31.52], [-6.49, 11.35, 30.4], [-3.9, 9.32, 30.12], [-7.78, 6.65, 29.68], [-5.2, 14.0, 30.25], [-4.23, 11.91, 28.77], [-1.33, 1.29, 28.8], [-1.35, 11.4, 41.0], [1.22, 9.29, 40.99], [-2.63, 6.72, 40.94], [-5.21, 6.71, 40.92], [-3.89, 4.86, 39.76], [-6.5, 8.56, 39.76], [-3.92, 7.63, 38.28], [-6.48, 5.79, 38.28], [-0.07, 10.36, 38.36], [-2.62, 3.07, 38.34], [-6.49, 8.54, 36.98], [-3.91, 4.89, 36.98], [-1.35, 11.26, 35.61], [1.23, 9.43, 35.61], [-2.62, 6.71, 35.61], [-5.2, 6.71, 35.61], [-3.9, 4.9, 34.24], [-6.49, 8.53, 34.24], [-3.91, 7.62, 32.92], [-6.48, 5.78, 32.85], [-0.06, 10.36, 32.86], [-2.61, 3.08, 32.85], [-6.56, 8.46, 31.56], [-3.89, 4.9, 31.51], [-1.39, 11.36, 30.03], [1.24, 9.37, 30.11], [-2.58, 6.71, 30.21], [-5.18, 6.75, 30.28], [-3.98, 4.9, 28.8], [-6.39, 8.85, 28.89], [-1.33, 4.13, 41.0], [1.24, 2.03, 40.99], [2.51, 6.72, 40.94], [-0.06, 6.71, 40.92], [1.25, 4.86, 39.76], [-1.35, 8.56, 39.76], [1.23, 7.63, 38.28], [-1.34, 5.79, 38.28], [-0.05, 3.09, 38.36], [-7.79, 10.34, 38.34], [-1.34, 8.54, 36.98], [1.24, 4.89, 36.98], [-1.33, 4.0, 35.61], [1.25, 2.16, 35.61], [2.52, 6.71, 35.61], [-0.05, 6.71, 35.61], [1.24, 4.9, 34.24], [-1.34, 8.53, 34.24], [1.23, 7.62, 32.86], [-1.33, 5.78, 32.83], [-0.04, 3.08, 32.86], [-7.79, 10.37, 32.9], [-1.25, 8.48, 31.49], [1.14, 4.9, 31.48], [-1.31, 4.08, 29.92], [1.31, 2.04, 30.11], [2.54, 6.69, 30.31], [-0.02, 6.69, 29.72], [1.45, 4.66, 28.74], [-1.36, 8.73, 28.74]], "relaxed_positions_A": [[-6.65, 10.03, 7.04], [0.83, 7.48, 7.8], [-1.62, 3.93, 7.79], [-1.46, 6.55, 7.0], [2.65, 6.46, 9.39], [-5.11, 14.47, 9.35], [2.55, 3.64, 9.48], [-0.06, 2.57, 9.65], [-1.38, 6.27, 11.58], [-1.3, 3.63, 11.71], [-6.45, 7.27, 11.71], [-6.39, 10.09, 11.83], [0.06, 2.82, 13.82], [2.56, 3.63, 13.94], [0.0, 0.0, 13.94], [2.48, 6.26, 14.06], [-6.53, 9.9, 16.04], [1.26, 7.27, 16.16], [-1.3, 3.63, 16.16], [-1.24, 6.46, 16.28], [2.62, 6.46, 18.26], [0.0, 0.0, 18.38], [2.56, 3.63, 18.38], [-0.08, 2.63, 18.5], [-1.37, 6.26, 20.49], [-1.3, 3.63, 20.61], [-6.45, 7.27, 20.61], [-6.39, 10.09, 20.72], [0.03, 2.81, 22.66], [2.47, 3.65, 22.71], [0.02, -0.01, 22.88], [2.49, 6.23, 22.96], [-6.61, 9.87, 24.72], [-6.51, 7.28, 25.1], [-1.34, 3.64, 24.97], [-1.3, 6.45, 25.28], [1.78, 7.3, 27.74], [-9.64, 7.07, 27.8], [-7.2, 10.68, 27.31], [0.13, 2.83, 27.24], [1.07, 10.03, 7.04], [-6.89, 7.48, 7.8], [-4.22, 11.2, 7.79], [-9.18, 6.55, 7.0], [-5.07, 6.46, 9.39], [-2.51, 7.2, 9.35], [-5.17, 3.64, 9.48], [-2.65, 9.84, 9.65], [-3.98, 13.54, 11.58], [-3.89, 10.9, 11.71], [1.26, 7.27, 11.71], [-3.8, 2.82, 11.83], [-2.54, 10.09, 13.82], [-0.03, 10.9, 13.94], [-2.6, 7.27, 13.94], [-5.23, 6.26, 14.06], [1.19, 9.9, 16.04], [-6.45, 7.27, 16.16], [-3.89, 10.9, 16.16], [-8.95, 6.46, 16.28], [-5.1, 6.46, 18.26], [-2.6, 7.27, 18.38], [-0.03, 10.9, 18.38], [-2.67, 9.9, 18.5], [-3.97, 13.53, 20.49], [-3.89, 10.9, 20.61], [1.26, 7.27, 20.61], [-3.8, 2.82, 20.72], [-2.52, 10.06, 22.67], [-5.2, 3.67, 22.75], [-2.62, 7.24, 22.86], [-5.27, 6.26, 23.0], [1.18, 9.84, 24.76], [1.22, 7.24, 25.0], [-3.99, 10.86, 24.92], [-9.02, 6.41, 25.31], [-5.87, 6.43, 27.67], [-2.27, 6.51, 27.73], [0.29, 10.25, 27.37], [-3.53, 9.73, 27.47], [-6.44, 11.43, 41.04], [-3.86, 9.32, 41.04], [-7.72, 6.74, 40.98], [-5.17, 14.0, 40.96], [-3.85, 12.16, 39.8], [-1.27, 1.32, 39.8], [-9.0, 7.66, 38.32], [3.87, 5.82, 38.32], [-5.16, 10.38, 38.4], [-2.58, 10.37, 38.39], [-1.26, 1.3, 37.02], [-3.87, 12.18, 37.03], [-6.43, 11.29, 35.65], [-3.86, 9.46, 35.65], [-7.71, 6.74, 35.65], [-5.16, 14.01, 35.65], [-3.86, 12.19, 34.28], [-1.26, 1.29, 34.28], [-8.99, 7.68, 32.91], [3.87, 5.82, 32.97], [-5.16, 10.39, 32.83], [-2.56, 10.35, 32.92], [-1.25, 1.23, 31.64], [-3.81, 12.3, 31.59], [-6.42, 11.45, 30.22], [-3.84, 9.37, 30.4], [-7.68, 6.74, 29.66], [-5.09, 14.06, 30.25], [-4.0, 11.9, 28.88], [-1.24, 1.37, 28.89], [-1.29, 11.43, 41.04], [1.28, 9.32, 41.04], [-2.57, 6.74, 40.98], [-5.14, 6.73, 40.96], [-3.83, 4.89, 39.8], [-6.44, 8.59, 39.8], [-3.86, 7.66, 38.32], [-6.42, 5.82, 38.32], [-0.01, 10.38, 38.4], [-2.56, 3.1, 38.39], [-6.42, 8.57, 37.02], [-3.84, 4.91, 37.03], [-1.29, 11.29, 35.65], [1.29, 9.46, 35.65], [-2.56, 6.74, 35.65], [-5.13, 6.74, 35.65], [-3.84, 4.92, 34.28], [-6.42, 8.56, 34.28], [-3.86, 7.64, 33.01], [-6.43, 5.8, 32.86], [-0.0, 10.38, 32.83], [-2.55, 3.09, 32.93], [-6.49, 8.5, 31.57], [-3.8, 4.97, 31.62], [-1.37, 11.35, 30.04], [1.32, 9.43, 30.2], [-2.54, 6.73, 30.22], [-5.13, 6.72, 30.31], [-3.94, 4.88, 28.89], [-6.05, 8.85, 28.81], [-1.27, 4.16, 41.04], [1.3, 2.05, 41.04], [2.57, 6.74, 40.98], [0.0, 6.73, 40.96], [1.31, 4.89, 39.8], [-1.29, 8.59, 39.8], [1.29, 7.66, 38.32], [-1.28, 5.82, 38.32], [0.01, 3.12, 38.4], [-7.73, 10.37, 38.39], [-1.28, 8.57, 37.02], [1.3, 4.91, 37.03], [-1.27, 4.02, 35.65], [1.31, 2.19, 35.65], [2.58, 6.74, 35.65], [0.01, 6.74, 35.65], [1.3, 4.92, 34.28], [-1.28, 8.56, 34.28], [1.28, 7.63, 32.87], [-1.27, 5.79, 32.86], [0.02, 3.12, 32.82], [-7.73, 10.41, 32.89], [-1.24, 8.46, 31.59], [1.22, 4.99, 31.54], [-1.22, 4.13, 29.93], [1.43, 2.1, 30.07], [2.61, 6.74, 30.23], [0.03, 6.82, 29.81], [1.37, 4.78, 28.76], [-1.4, 8.77, 28.78]], "largest_force_eV_per_A": 0.054}, "notes_on_the_results": {"warnings": ["r²SCAN all but closes ZnSnSb₂'s gap, so its edges are less sure.", "The Fermi level has reached r²SCAN's own conduction band, whose carriers hold it back, so the barriers are less sure. The edges are read just behind the relaxed atoms.", "The joined cell has rearranged, moving an atom of Sb in ZnSnSb₂ by 1.3 Å, and another search could end elsewhere.", "The crystals have begun to react or mix, and the values include that. These atoms have lost at least half of their shortest bonds to their own crystal, and are bonded to the other: 1 Sb of ZnSnSb₂ (from Sn to Ir), 1 Zn of ZnSnSb₂ (from Sb to Ir) and 1 Sb of ZnSnSb₂ (from Zn to Ir)."]}, "run_times": ["structure search with the learned potential PET-MAD and D3 (170 atoms): 518 s on 16 vCPUs (AMD EPYC).", "r²SCAN+rVV10 potentials and edges of a bulk crystal in our DFT code (8 atoms): 10 s on 16 vCPUs (AMD EPYC).", "HSE06 band edges of a bulk crystal in our DFT code (8 atoms): 34 s on 16 vCPUs (Intel Xeon).", "r²SCAN+rVV10 relaxation of a slab in our DFT code, 7 runs (80 to 170 atoms): 80 to 2,071 s each on 16 vCPUs (AMD EPYC, Intel Xeon).", "r²SCAN+rVV10 single point of a slab in our DFT code, 3 runs (170 atoms): 427 to 580 s each on 60 vCPUs (Intel Xeon).", "r²SCAN+rVV10 single point of a slab in our DFT code, 4 runs (80 to 90 atoms): 96 to 329 s each on 16 vCPUs (AMD EPYC, Intel Xeon)."]}